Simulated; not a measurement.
{"property": "local vibrational modes of a defect", "host": "zinc-blende GaAs", "formula": "GaAs", "defect": "N on a site of As paired with a vacancy of Ga", "symbol": "N_As–v_Ga", "charge": "-1", "space_group_of_the_host": "F-43m", "series": ["Local modes of N on a site of As paired with another defect, in zinc-blende GaAs", "Local modes of N_As–v_Ga in zinc-blende GaAs, by charge", "Local modes of N_As–v_Ga(-1) across hosts"], "method": "Every value is calculated by DFT, and not measured, in the plane-wave PAW program VASP 6.6.1, and is in the meta-GGA r²SCAN unless it's under another method's name. The cell has 64 sites, on the lattice of r²SCAN in our DFT code, with a shifted 2×2×2 k-mesh, a cutoff of 500 eV and the PAW files As_GW, Ga_d_GW and N_GW_new. Its charge has a uniform background, and its forces no correction for that. Each run began with a rough one in PBEsol, from neutral atoms, whose mismatch in charge can set off a BRMIX warning there. The form and spin that it starts from were the lowest at this charge in HSE06, in a search of many sites, shapes and spins in our DFT code, on an earlier build, in which this charge is stable for some Fermi levels. That leaves out states whose carrier spreads into the host's bands. Such a search misses a lower form in about 4% of cases. r²SCAN relaxed that start, and moved the light atom (N#1) by ±0.02 Å along three axes. The other force constants began as the perfect supercell's in r²SCAN, with guessed springs for new bonds. Those that a local mode needs were then calculated, by further moves along it, until at least 95% of it lay along calculated moves. That analysis is by our own code. To compare methods, r²SCAN, the screened hybrid HSE06 and the GGAs PBEsol and RPBE were each set to relax the defect in a cell of 64 sites with one k-point, and to move it there along the highest of those modes, up to three (only the highest of a degenerate set), allowing for a small change in their shape. All keep that one lattice. Each method's own would change its values. There is no dispersion term, spin–orbit coupling, temperature or zero-point expansion of the lattice.", "lab_check": "For modes of heavier atoms, r²SCAN passed a check against 45 measured lines in semiconductors, with none in an oxide. It found no mode for one. Its harmonic values of the rest were 2.0% off on average and 9% at worst, and its changes between defects in one host were 8% off, with the right sign in 269 of the 270 that were over 3%. HSE06 was about 2% off, and PBEsol and RPBE 3 to 4% too low. Over both H and heavier atoms, 45 isotope shifts were 4.6% off. Most of the measured lines were read in abstracts, reviews and tables, and no mode in a gap of the host's bands was among them.", "known_error": "No larger cell was tried in this host. In silicon, a cell of this size with this k-mesh mostly gave wavenumbers up to 3% lower than one of 216 sites, and another structure for H beside Pt or Ag. Harder PAW files at 950 eV changed 115 defects' modes by 0.5% on average and 7% at most. Moving every atom changed three defects' by at most 0.2%. A mode near a band's edge can count as local in one cell and not in another, and one can be missed if it's weakly localised, above all in a gap, or if it lies mostly on a displaced neighbour. Under 1,000 cm⁻¹ HSE06's values, which come from its forces, are now and then rough. ", "definitions": "A local mode here lies outside the perfect crystal's phonon bands (over 1% above their top, or in a gap and 2.5% clear of them), and has at least 30% of its kinetic energy on the light atoms and their neighbours. The defect's other atoms may have modes of their own, which are given apart, and only where they were calculated and lie over 2% above the bands. The point group is that of the atoms within about 3 Å of the defect, to 0.05 Å. Modes that it makes degenerate are given as one, at their mean, since the cell's shape and its k-points can split them, and can lower the point group too. Wavenumbers are harmonic unless they're called anharmonic, and are for each element's commonest isotope. Whether a mode shows in infrared absorption or Raman scattering isn't calculated. A light atom's force constants and own wavenumbers are with every other atom held, along its three principal axes, and aren't lines of a spectrum. Its quartiles are those of the wavenumbers among which its kinetic energy along that axis is shared once all atoms move. Inside the host's bands these are rough, since they rest mostly on the perfect crystal's force constants, and are no sharp lines. A small v is a vacancy.", "notes": ["In the search another spin lay within about 0.1 eV, so its spin is undecided.", "A light atom's bond is 0.9% off that of the search, whose cell had 216 sites, so this cell may be too small for it."], "structure_in_r²SCAN": {"shape": "One N lies 0.50 Å from a 4-fold site of As, with 3 Ga at 1.93 Å. A 4-fold site of Ga is empty, 2.96 Å from the N.", "point_group": "C3v", "atoms_Å": {"N#1": "0.000 0.000 0.000", "Ga#2": "0.947 -0.947 1.391", "Ga#3": "-1.392 -0.946 -0.946", "Ga#4": "0.946 1.393 -0.945"}, "largest_force_left_eV/Å": 0.004}, "electrons_in_r²SCAN": {"net_spin_μB": 2, "moments_in_the_atoms'_spheres_μB": {"N#1": 0.09}, "least_gap_within_one_spin_at_the_k_point_eV": 0.28, "energies_of_other_net_spins_above_it_unrelaxed_with_64_sites_and_one_k_point_eV": {"0 μB, with every electron paired (opposed spins weren't tried, and may lie lower)": 0.05, "4 μB": 1.77}}, "top_of_the_host's_phonon_bands_in_r²SCAN": "285 cm⁻¹, from the force constants of a perfect cell of 216 sites. Those lack the long-range field of the longest longitudinal optical waves, which may lie higher, or in a gap. Without that field a gap among the optical bands can also close, and a mode in it then isn't listed.", "local_modes": [{"r²SCAN_wavenumber_cm⁻¹": 611, "degeneracy": 2, "split_in_this_cell_into_cm⁻¹": [611, 611], "lies": "114% above the host's phonon bands", "shares_of_its_kinetic_energy": {"N#1": 0.92, "Ga#2": 0.03, "Ga#3": 0.03, "Ga#4": 0.03}, "isotopes_in_r²SCAN": [{"change": "¹⁵N in place of ¹⁴N at N#1", "wavenumber_cm⁻¹": 592, "shift_cm⁻¹": -19.0}], "by_method_with_64_sites_and_one_k_point_cm⁻¹": {"r²SCAN": 609, "HSE06": 623, "PBEsol": 602, "RPBE": 592}, "methods'_range_as_%_of_their_mean": 5.2}, {"r²SCAN_wavenumber_cm⁻¹": 304, "degeneracy": 1, "lies": "6% above the host's phonon bands", "shares_of_its_kinetic_energy": {"N#1": 0.54, "Ga#2": 0.13, "Ga#4": 0.13, "Ga#3": 0.13}, "moves_for_a_longest_of_1": {"N#1": "-0.58 0.58 0.58", "Ga#2": "0.13 -0.13 0.13", "Ga#3": "-0.12 -0.13 -0.13", "Ga#4": "0.13 0.12 -0.13"}, "changes_of_bonds_with_those_moves": {"N#1–Ga#4": 0.37, "N#1–Ga#3": 0.37, "N#1–Ga#2": 0.37}, "direction_of_N#1's_move": "0° from a ⟨111⟩ direction", "isotopes_in_r²SCAN": [{"change": "¹⁵N in place of ¹⁴N at N#1", "wavenumber_cm⁻¹": 298, "shift_cm⁻¹": -5.3}], "by_method_with_64_sites_and_one_k_point_cm⁻¹": {"r²SCAN": 300, "HSE06": 314, "PBEsol": 295, "RPBE": 303}, "methods'_range_as_%_of_their_mean": 6.3}], "light_atoms_in_r²SCAN": [{"atom": "N#1", "neighbours_Å": {"Ga#4": 1.931, "Ga#3": 1.931, "Ga#2": 1.931}, "principal_axes": [{"axis": "0.68 0.73 -0.04", "force_constant_eV/Å²": 17.8, "own_wavenumber_cm⁻¹": 588, "quartiles_cm⁻¹": [610, 610, 610]}, {"axis": "-0.45 0.37 -0.82", "force_constant_eV/Å²": 17.8, "own_wavenumber_cm⁻¹": 587, "quartiles_cm⁻¹": [610, 610, 610]}, {"axis": "0.58 -0.58 -0.58", "force_constant_eV/Å²": 3.56, "own_wavenumber_cm⁻¹": 263, "quartiles_cm⁻¹": [210, 300, 300]}]}], "bonds_by_method_with_64_sites_and_one_k_point_Å": {"mean from N#1 to Ga#4, Ga#3 and Ga#2": {"r²SCAN": 1.934, "HSE06": 1.922, "PBEsol": 1.924, "RPBE": 1.94}}, "host_crystal": {"primitive_cell_Å": ["2.8340 -2.8341 0.0000", "-2.8340 0.0000 -2.8340", "2.8340 2.8341 0.0000"], "supercell_matrices": {"64 sites": [[2, 4, 2], [2, 0, 2], [2, 0, -2]]}}, "run_times": ["r²SCAN relaxation, force constants and local modes, in VASP, in the small cell, on a 2×2×2 k-mesh (63 atoms): 8,759 s on 32 vCPUs (Intel Xeon).", "r²SCAN relaxation and displacements, in VASP, in the small cell (63 atoms): 1,087 s on 32 vCPUs (AMD EPYC).", "HSE06 relaxation and displacements, in VASP, in the small cell (63 atoms): 4,701 s on 32 vCPUs (AMD EPYC).", "PBEsol relaxation and displacements, in VASP, in the small cell (63 atoms): 729 s on 32 vCPUs (AMD EPYC).", "RPBE relaxation and displacements, in VASP, in the small cell (63 atoms): 571 s on 32 vCPUs (AMD EPYC).", "r²SCAN single point at another spin, in VASP, in the small cell (63 atoms): 101 s on 16 vCPUs (Intel Xeon).", "r²SCAN single point at another spin, in VASP, in the small cell (63 atoms): 99 s on 32 vCPUs (AMD EPYC)."]}